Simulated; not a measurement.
{"series": "Thermal ALD on CoSi(100) with SiH4", "what_changes": "the metal's precursor", "about": "These values are gathered from the members' own records, and the series may have further members that aren't given here. A pair of members is compared in the methods that have both. The methods disagree on it if two put it in opposite orders, each by more than any stated margin, and it's otherwise too close to tell if one is within that margin. Signs are counted likewise. A percentage is null where the mean size is within the margin. Agreement between methods doesn't show that they're right.", "quantities": [{"quantity": "the lowest temperature at which the precursor by itself goes on depositing its metal, or a carbide, nitride, oxide or phosphide of it, in K", "methods_and_checks": ["Our own mean-field simulations of thermal ALD on one face of the film, every 25 °C from 50 to 650 °C, with rate constants from plane-wave DFT: rev-vdW-DF2's structures and vibrations, and each functional's single points. Doses are 10 Pa of the precursor for 2 s and 100 Pa of each co-reactant for 10 s. optB88-vdW is close kin to rev-vdW-DF2, and RPBE has no dispersion, which can give a molecule a false barrier to landing. The model has only the film's own surface and buries free carbon only where a quantity says so, so it can miss the decomposition that ends a real window. It assumes that by-products never return, so that an uphill cycle can run, that a dose of Si or B limits itself, and that just one layer of a compound film can react in a cycle, and mixes freely. It also assumes that H and a co-reactant's own species don't crowd the precursor's, though in DFT's layers they do. Many windows rest on that, so a note gives rev-vdW-DF2's value with shared crowding where it differs. Each cycle has its own list of steps, whose choice can change a carbon-bearing precursor's growth hundreds of times, and decide whether there is any. A full layer can jam, since a step's products need their whole size in it, which can give a false lack of growth. Growth can be very sensitive to those sizes: making one residue 7% smaller cut one cycle's a hundredfold, and giving fragments that differ only in H their own sizes, in place of one, moved some onsets by over 200 K, in several functionals alike. Growth counts as the film's where it's near its composition, the precursor doesn't go on depositing with its residues, and no one foreign solid stays favoured, with over one atom a nm² of its foreign elements on the face, through all the doses (in unlimited growth, the precursor's) of the last cycle, or of most of the last ones where they swing. One usually is after some dose, so a real film may be impure. Growth doesn't count as self-limited where a longer dose of the precursor, or of a co-reactant with Al or Zn, was found to raise the deposit steeply, to several layers. All four functionals put every checked deposition from a halide, a carbonyl or RuO4 too far uphill, by about half of its enthalpy's mean size, so a lack of growth, or etching, may be false even where they agree. This model missed our pass mark against published processes (70% of each outcome right, and temperatures within 50 K, better than guessing their median and 75% in order). So did an earlier version, whose cases guided its changes. It ran at its own doses, on flat faces, and is fitted to no case, but wasn't built blind to any. Growth counted, self-limited or not, at any temperature that the paper tried, unless one foreign solid stayed favoured. The figures are rev-vdW-DF2's. Its new cases are too few for a pass. Of 6 processes that grew the metal, it grew it in 3, but all of those are just old cases with one more dose. In 6 that grew an oxide or a nitride, it grew no metal, but nothing else either. For 7 precursors, its temperatures of decomposition were a mean 219 K from the published ones (42% of the absolute temperature; +162 K with its sign), or 120 K (23%; +40 K) if their carbon can become graphite, against 85 K for guessing their median. Many of the published ones are only upper bounds, and one is disputed. On the old cases, which are no test of the changes, it grew the metal in 19 of the 24 that did (RPBE in 4, and rev-vdW-DF2 in 2 if every adsorbate crowds every other), and wrongly in 3 of the 11 that didn't. It was off by 78 K (16%; +58 K) in 18 lowest reported temperatures of growth, against 47 K for guessing, and by 267 K (50%; +255 K) in 8 of decomposition, or 126 K (24%; +37 K) with graphite, against 86 K. Temperatures outside 50 to 650 °C count as those ends, and without graphite 9 of the 15 precursors didn't decompose below 650 °C. Most of the processes that grew the metal burn the ligands of Ru, Rh or Ir, and none confirms the model's growth from a chloride, or of a silicide or an aluminide. The model also missed our pass mark on published processes for Co, Cu, Ni, Pt, W and four nitrides, with no silicide or aluminide among them. They were listed beforehand, but the model was then changed after runs on closely related cycles, and a few weren't calculated. In rev-vdW-DF2 it grew the metal in 13 of 15 that did (7 if every adsorbate crowds every other, and 4 in RPBE), though two of those were only a Cu precursor's own decomposition. The count stayed at 13 until more of nitrogen's steps were added, which made it 14, but that came after these results had been seen, so the gain is no test. It grew the metal in just 2 of 12 more that had been set aside as poorer tests. It grew a conducting nitride in 2 of 10 that did, and only from 450 °C. Of 28 that gave an oxide, another nitride or nothing, it wrongly grew the conductor in 11 (4 with that crowding), and nothing in 14. With O₂ or O₃ as the only co-reactant, all 12 processes of Co, Cu, Ni and W really gave oxides, but it gave the metal in 7. It was off by a mean 122 K (23% of the absolute temperature; +89 K with its sign) in 11 lowest reported temperatures of growth, most of all on the nitrides, against 79 K for guessing their median. In 11 temperatures of decomposition, many only bounds and none on Cu or Ni, it was off by 264 K (51%; +264 K), or 135 K (26%; +84 K) with graphite, against 66 K. Those figures count as 650 °C the 2 that didn't grow below that, and the 7 that didn't decompose (1 with graphite)."], "members": [{"member": "Co(CH2CHCH2)(CO)3", "note": "Any metal from the precursor by itself grows at this compound face's rates, though it would soon cover the face, so such growth may be false. At 250 °C in rev-vdW-DF2 the deposit rises in step with the precursor's dose, though the precursor alone deposits almost nothing. That run has only the shared steps, and may crowd the precursor's own O, N or Si differently, so either result may be false. The precursor's carbon has no sink in the model's main runs, so any that stays shuts the face, and limits the growth by assumption. A lack of deposition by the precursor alone, or a window's upper end, is therefore no sign that it's stable. In the other limit, if its carbon can also become graphite with no barrier, which may be too easy, the precursor alone first goes on depositing at 200 °C in rev-vdW-DF2. Only bare C atoms and chains become graphite, so any other fragments can jam the face, and delay that by over 100 K.", "rev-vdW-DF2": 548.0, "optB88-vdW": 473.0, "RPBE": 548.0}, {"member": "Co(CO)3(NO)", "note": "Any metal from the precursor by itself grows at this compound face's rates, though it would soon cover the face, so such growth may be false. The precursor's carbon has no sink in the model's main runs, so any that stays shuts the face, and limits the growth by assumption. A lack of deposition by the precursor alone, or a window's upper end, is therefore no sign that it's stable. In the other limit, if its carbon can also become graphite with no barrier, which may be too easy, the precursor alone first goes on depositing at 200 °C in rev-vdW-DF2. Only bare C atoms and chains become graphite, so any other fragments can jam the face, and delay that by over 100 K. Near or below the simulated amounts of O*, DFT's layers rebuild the face or react, so their saturation is unsure, and a real face may go on reacting.", "rev-vdW-DF2": 473.0, "RPBE": 598.0}, {"member": "Co(Me-amd)2", "note": "Perhaps lower in rev-vdW-DF2, optB88-vdW and RPBE. With shared crowding, 348 K. Any metal from the precursor by itself grows at this compound face's rates, though it would soon cover the face, so such growth may be false. As the precursor lands, a ligand already lets go of much of its hold on the metal, so its binding includes that, and its first barriers aren't those of the whole molecule. Whether a search finds such a form is partly chance, and can make similar precursors' binding differ by over 2 eV. The precursor's carbon has no sink in the model's main runs, so any that stays shuts the face, and limits the growth by assumption. A lack of deposition by the precursor alone, or a window's upper end, is therefore no sign that it's stable. In the other limit, if its carbon can also become graphite with no barrier, which may be too easy, the precursor alone first goes on depositing at 50 °C in rev-vdW-DF2. Only bare C atoms and chains become graphite, so any other fragments can jam the face, and delay that by over 100 K. Each functional takes free Co(Me-amd)2 at its own lowest spin, with 1 unpaired electron in rev-vdW-DF2, but 3 in r²SCAN+rVV10. On the face they all began from rev-vdW-DF2's spin, so one that favours another may bind it too weakly, by up to several tenths of an eV.", "rev-vdW-DF2": 323.0, "optB88-vdW": 323.0, "RPBE": 323.0}, {"member": "Co(acac)2", "note": "No temperature can be given in r²SCAN+rVV10, optB88-vdW and RPBE. With shared crowding, 648 K. Any metal from the precursor by itself grows at this compound face's rates, though it would soon cover the face, so such growth may be false. The precursor's carbon has no sink in the model's main runs, so any that stays shuts the face, and limits the growth by assumption. A lack of deposition by the precursor alone, or a window's upper end, is therefore no sign that it's stable. In the other limit, if its carbon can also become graphite with no barrier, which may be too easy, the precursor alone still stops up to 650 °C in rev-vdW-DF2. Other residues, or fragments that don't reach bare C, can still shut the face, so that is no sign of stability either. Each functional takes free Co(acac)2 at its own lowest spin, with 1 unpaired electron in rev-vdW-DF2, but 3 in r²SCAN+rVV10. On the face they all began from rev-vdW-DF2's spin, so one that favours another may bind it too weakly, by up to several tenths of an eV.", "rev-vdW-DF2": 773.0}, {"member": "Co(acac)3", "note": "No temperature can be given in rev-vdW-DF2, r²SCAN+rVV10, optB88-vdW and RPBE. The precursor's carbon has no sink in the model's main runs, so any that stays shuts the face, and limits the growth by assumption. A lack of deposition by the precursor alone, or a window's upper end, is therefore no sign that it's stable. In the other limit, if its carbon can also become graphite with no barrier, which may be too easy, the precursor alone first goes on depositing at 325 °C in rev-vdW-DF2. Only bare C atoms and chains become graphite, so any other fragments can jam the face, and delay that by over 100 K."}, {"member": "Co(iPr-amd)2", "note": "No temperature can be given in r²SCAN+rVV10 and RPBE. Any metal from the precursor by itself grows at this compound face's rates, though it would soon cover the face, so such growth may be false. As the precursor lands, a ligand already lets go of much of its hold on the metal, so its binding includes that, and its first barriers aren't those of the whole molecule. Whether a search finds such a form is partly chance, and can make similar precursors' binding differ by over 2 eV. The precursor's carbon has no sink in the model's main runs, so any that stays shuts the face, and limits the growth by assumption. A lack of deposition by the precursor alone, or a window's upper end, is therefore no sign that it's stable. In the other limit, if its carbon can also become graphite with no barrier, which may be too easy, the precursor alone first goes on depositing at 100 °C in rev-vdW-DF2. Only bare C atoms and chains become graphite, so any other fragments can jam the face, and delay that by over 100 K. Each functional takes free Co(iPr-amd)2 at its own lowest spin, with 1 unpaired electron in rev-vdW-DF2, but 3 in r²SCAN+rVV10 and 3 in RPBE. On the face they all began from rev-vdW-DF2's spin, so one that favours another may bind it too weakly, by up to several tenths of an eV.", "rev-vdW-DF2": 373.0, "optB88-vdW": 598.0}, {"member": "Co(iPr-dad)2", "note": "No temperature can be given in rev-vdW-DF2, r²SCAN+rVV10, optB88-vdW and RPBE. With shared crowding, 898 K. At 525 °C in optB88-vdW the deposit rises in step with the precursor's dose, though the precursor alone deposits almost nothing. That run has only the shared steps, and may crowd the precursor's own O, N or Si differently, so either result may be false. The precursor's carbon has no sink in the model's main runs, so any that stays shuts the face, and limits the growth by assumption. A lack of deposition by the precursor alone, or a window's upper end, is therefore no sign that it's stable. In the other limit, if its carbon can also become graphite with no barrier, which may be too easy, the precursor alone first goes on depositing at 275 °C in rev-vdW-DF2. Only bare C atoms and chains become graphite, so any other fragments can jam the face, and delay that by over 100 K."}, {"member": "Co(tmeda)Cl2", "note": "No temperature can be given in r²SCAN+rVV10 and RPBE. Any metal from the precursor by itself grows at this compound face's rates, though it would soon cover the face, so such growth may be false. As the precursor lands, a ligand already lets go of much of its hold on the metal, so its binding includes that, and its first barriers aren't those of the whole molecule. Whether a search finds such a form is partly chance, and can make similar precursors' binding differ by over 2 eV. The precursor's carbon has no sink in the model's main runs, so any that stays shuts the face, and limits the growth by assumption. A lack of deposition by the precursor alone, or a window's upper end, is therefore no sign that it's stable. In the other limit, if its carbon can also become graphite with no barrier, which may be too easy, the precursor alone first goes on depositing at 525 °C in rev-vdW-DF2. Only bare C atoms and chains become graphite, so any other fragments can jam the face, and delay that by over 100 K.", "rev-vdW-DF2": 798.0, "optB88-vdW": 823.0}, {"member": "Co2(CO)8", "note": "Perhaps lower in RPBE. Any metal from the precursor by itself grows at this compound face's rates, though it would soon cover the face, so such growth may be false. The precursor's carbon has no sink in the model's main runs, so any that stays shuts the face, and limits the growth by assumption. A lack of deposition by the precursor alone, or a window's upper end, is therefore no sign that it's stable. In the other limit, if its carbon can also become graphite with no barrier, which may be too easy, the precursor alone first goes on depositing at 125 °C in rev-vdW-DF2. Only bare C atoms and chains become graphite, so any other fragments can jam the face, and delay that by over 100 K.", "rev-vdW-DF2": 398.0, "optB88-vdW": 398.0, "RPBE": 323.0}, {"member": "CoCl2", "note": "None up to 923 K in r²SCAN+rVV10 and RPBE. For this halide the functionals may err downhill. rev-vdW-DF2's enthalpy of 1/2 [CoCl2]2(g) → Co(s) + Cl2(g) at 25 °C is 0.99 eV, 40% under ωB97M-V's 1.66 (which uses the metal's measured sublimation), and optB88-vdW's is near it. So their growth, above all by the precursor alone, may be false or begin too cold. Any metal from the precursor by itself grows at this compound face's rates, though it would soon cover the face, so such growth may be false. In rev-vdW-DF2 CoCl2's dose is over 10,000 times its vapour pressure at 50 to 225 °C, so it would probably just condense there. The model doesn't let it, so any growth there may be false.", "optB88-vdW": 648.0}, {"member": "CoCp(CO)2", "note": "No temperature can be given in r²SCAN+rVV10 and RPBE. With shared crowding, 748 K. Any metal from the precursor by itself grows at this compound face's rates, though it would soon cover the face, so such growth may be false. The precursor's carbon has no sink in the model's main runs, so any that stays shuts the face, and limits the growth by assumption. A lack of deposition by the precursor alone, or a window's upper end, is therefore no sign that it's stable. In the other limit, if its carbon can also become graphite with no barrier, which may be too easy, the precursor alone first goes on depositing at 425 °C in rev-vdW-DF2. Only bare C atoms and chains become graphite, so any other fragments can jam the face, and delay that by over 100 K.", "rev-vdW-DF2": 848.0, "optB88-vdW": 748.0}, {"member": "CoCp2", "note": "No temperature can be given in rev-vdW-DF2, r²SCAN+rVV10 and RPBE. With shared crowding, 723 K. Any metal from the precursor by itself grows at this compound face's rates, though it would soon cover the face, so such growth may be false. The precursor's carbon has no sink in the model's main runs, so any that stays shuts the face, and limits the growth by assumption. A lack of deposition by the precursor alone, or a window's upper end, is therefore no sign that it's stable. In the other limit, if its carbon can also become graphite with no barrier, which may be too easy, the precursor alone first goes on depositing at 400 °C in rev-vdW-DF2. Only bare C atoms and chains become graphite, so any other fragments can jam the face, and delay that by over 100 K.", "optB88-vdW": 798.0}, {"member": "CoH(PF3)4", "note": "None up to 923 K in RPBE. With shared crowding, 873 K. Any metal from the precursor by itself grows at this compound face's rates, though it would soon cover the face, so such growth may be false.", "rev-vdW-DF2": 823.0, "optB88-vdW": 748.0}]}, {"quantity": "the lowest temperature at which one dose of the precursor by itself leaves a C atom a nm² in broken ligands, in K", "methods_and_checks": ["Our own mean-field simulations of thermal ALD on one face of the film, every 25 °C from 50 to 650 °C, with rate constants from plane-wave DFT: rev-vdW-DF2's structures and vibrations, and each functional's single points. Doses are 10 Pa of the precursor for 2 s and 100 Pa of each co-reactant for 10 s. optB88-vdW is close kin to rev-vdW-DF2, and RPBE has no dispersion, which can give a molecule a false barrier to landing. The model has only the film's own surface and buries free carbon only where a quantity says so, so it can miss the decomposition that ends a real window. It assumes that by-products never return, so that an uphill cycle can run, that a dose of Si or B limits itself, and that just one layer of a compound film can react in a cycle, and mixes freely. It also assumes that H and a co-reactant's own species don't crowd the precursor's, though in DFT's layers they do. Many windows rest on that, so a note gives rev-vdW-DF2's value with shared crowding where it differs. Each cycle has its own list of steps, whose choice can change a carbon-bearing precursor's growth hundreds of times, and decide whether there is any. A full layer can jam, since a step's products need their whole size in it, which can give a false lack of growth. Growth can be very sensitive to those sizes: making one residue 7% smaller cut one cycle's a hundredfold, and giving fragments that differ only in H their own sizes, in place of one, moved some onsets by over 200 K, in several functionals alike. Growth counts as the film's where it's near its composition, the precursor doesn't go on depositing with its residues, and no one foreign solid stays favoured, with over one atom a nm² of its foreign elements on the face, through all the doses (in unlimited growth, the precursor's) of the last cycle, or of most of the last ones where they swing. One usually is after some dose, so a real film may be impure. Growth doesn't count as self-limited where a longer dose of the precursor, or of a co-reactant with Al or Zn, was found to raise the deposit steeply, to several layers. All four functionals put every checked deposition from a halide, a carbonyl or RuO4 too far uphill, by about half of its enthalpy's mean size, so a lack of growth, or etching, may be false even where they agree. This model missed our pass mark against published processes (70% of each outcome right, and temperatures within 50 K, better than guessing their median and 75% in order). So did an earlier version, whose cases guided its changes. It ran at its own doses, on flat faces, and is fitted to no case, but wasn't built blind to any. Growth counted, self-limited or not, at any temperature that the paper tried, unless one foreign solid stayed favoured. The figures are rev-vdW-DF2's. Its new cases are too few for a pass. Of 6 processes that grew the metal, it grew it in 3, but all of those are just old cases with one more dose. In 6 that grew an oxide or a nitride, it grew no metal, but nothing else either. For 7 precursors, its temperatures of decomposition were a mean 219 K from the published ones (42% of the absolute temperature; +162 K with its sign), or 120 K (23%; +40 K) if their carbon can become graphite, against 85 K for guessing their median. Many of the published ones are only upper bounds, and one is disputed. On the old cases, which are no test of the changes, it grew the metal in 19 of the 24 that did (RPBE in 4, and rev-vdW-DF2 in 2 if every adsorbate crowds every other), and wrongly in 3 of the 11 that didn't. It was off by 78 K (16%; +58 K) in 18 lowest reported temperatures of growth, against 47 K for guessing, and by 267 K (50%; +255 K) in 8 of decomposition, or 126 K (24%; +37 K) with graphite, against 86 K. Temperatures outside 50 to 650 °C count as those ends, and without graphite 9 of the 15 precursors didn't decompose below 650 °C. Most of the processes that grew the metal burn the ligands of Ru, Rh or Ir, and none confirms the model's growth from a chloride, or of a silicide or an aluminide. The model also missed our pass mark on published processes for Co, Cu, Ni, Pt, W and four nitrides, with no silicide or aluminide among them. They were listed beforehand, but the model was then changed after runs on closely related cycles, and a few weren't calculated. In rev-vdW-DF2 it grew the metal in 13 of 15 that did (7 if every adsorbate crowds every other, and 4 in RPBE), though two of those were only a Cu precursor's own decomposition. The count stayed at 13 until more of nitrogen's steps were added, which made it 14, but that came after these results had been seen, so the gain is no test. It grew the metal in just 2 of 12 more that had been set aside as poorer tests. It grew a conducting nitride in 2 of 10 that did, and only from 450 °C. Of 28 that gave an oxide, another nitride or nothing, it wrongly grew the conductor in 11 (4 with that crowding), and nothing in 14. With O₂ or O₃ as the only co-reactant, all 12 processes of Co, Cu, Ni and W really gave oxides, but it gave the metal in 7. It was off by a mean 122 K (23% of the absolute temperature; +89 K with its sign) in 11 lowest reported temperatures of growth, most of all on the nitrides, against 79 K for guessing their median. In 11 temperatures of decomposition, many only bounds and none on Cu or Ni, it was off by 264 K (51%; +264 K), or 135 K (26%; +84 K) with graphite, against 66 K. Those figures count as 650 °C the 2 that didn't grow below that, and the 7 that didn't decompose (1 with graphite)."], "members": [{"member": "Co(CH2CHCH2)(CO)3", "note": "Any metal from the precursor by itself grows at this compound face's rates, though it would soon cover the face, so such growth may be false. At 250 °C in rev-vdW-DF2 the deposit rises in step with the precursor's dose, though the precursor alone deposits almost nothing. That run has only the shared steps, and may crowd the precursor's own O, N or Si differently, so either result may be false. The precursor's carbon has no sink in the model's main runs, so any that stays shuts the face, and limits the growth by assumption. A lack of deposition by the precursor alone, or a window's upper end, is therefore no sign that it's stable. In the other limit, if its carbon can also become graphite with no barrier, which may be too easy, the precursor alone first goes on depositing at 200 °C in rev-vdW-DF2. Only bare C atoms and chains become graphite, so any other fragments can jam the face, and delay that by over 100 K.", "rev-vdW-DF2": 398.0, "r²SCAN+rVV10": 423.0, "optB88-vdW": 398.0, "RPBE": 398.0}, {"member": "Co(CO)3(NO)", "note": "None up to 923 K in rev-vdW-DF2, r²SCAN+rVV10, optB88-vdW and RPBE. Any metal from the precursor by itself grows at this compound face's rates, though it would soon cover the face, so such growth may be false. The precursor's carbon has no sink in the model's main runs, so any that stays shuts the face, and limits the growth by assumption. A lack of deposition by the precursor alone, or a window's upper end, is therefore no sign that it's stable. In the other limit, if its carbon can also become graphite with no barrier, which may be too easy, the precursor alone first goes on depositing at 200 °C in rev-vdW-DF2. Only bare C atoms and chains become graphite, so any other fragments can jam the face, and delay that by over 100 K. Near or below the simulated amounts of O*, DFT's layers rebuild the face or react, so their saturation is unsure, and a real face may go on reacting."}, {"member": "Co(Me-amd)2", "note": "Perhaps lower in rev-vdW-DF2, r²SCAN+rVV10 and optB88-vdW. Any metal from the precursor by itself grows at this compound face's rates, though it would soon cover the face, so such growth may be false. As the precursor lands, a ligand already lets go of much of its hold on the metal, so its binding includes that, and its first barriers aren't those of the whole molecule. Whether a search finds such a form is partly chance, and can make similar precursors' binding differ by over 2 eV. The precursor's carbon has no sink in the model's main runs, so any that stays shuts the face, and limits the growth by assumption. A lack of deposition by the precursor alone, or a window's upper end, is therefore no sign that it's stable. In the other limit, if its carbon can also become graphite with no barrier, which may be too easy, the precursor alone first goes on depositing at 50 °C in rev-vdW-DF2. Only bare C atoms and chains become graphite, so any other fragments can jam the face, and delay that by over 100 K. Each functional takes free Co(Me-amd)2 at its own lowest spin, with 1 unpaired electron in rev-vdW-DF2, but 3 in r²SCAN+rVV10. On the face they all began from rev-vdW-DF2's spin, so one that favours another may bind it too weakly, by up to several tenths of an eV.", "rev-vdW-DF2": 323.0, "r²SCAN+rVV10": 323.0, "optB88-vdW": 323.0, "RPBE": 348.0}, {"member": "Co(acac)2", "note": "None up to 923 K in RPBE. Perhaps lower in rev-vdW-DF2, r²SCAN+rVV10 and optB88-vdW. Any metal from the precursor by itself grows at this compound face's rates, though it would soon cover the face, so such growth may be false. The precursor's carbon has no sink in the model's main runs, so any that stays shuts the face, and limits the growth by assumption. A lack of deposition by the precursor alone, or a window's upper end, is therefore no sign that it's stable. In the other limit, if its carbon can also become graphite with no barrier, which may be too easy, the precursor alone still stops up to 650 °C in rev-vdW-DF2. Other residues, or fragments that don't reach bare C, can still shut the face, so that is no sign of stability either. Each functional takes free Co(acac)2 at its own lowest spin, with 1 unpaired electron in rev-vdW-DF2, but 3 in r²SCAN+rVV10. On the face they all began from rev-vdW-DF2's spin, so one that favours another may bind it too weakly, by up to several tenths of an eV.", "rev-vdW-DF2": 323.0, "r²SCAN+rVV10": 323.0, "optB88-vdW": 323.0}, {"member": "Co(acac)3", "note": "None up to 923 K in RPBE. Perhaps lower in rev-vdW-DF2, r²SCAN+rVV10 and optB88-vdW. The precursor's carbon has no sink in the model's main runs, so any that stays shuts the face, and limits the growth by assumption. A lack of deposition by the precursor alone, or a window's upper end, is therefore no sign that it's stable. In the other limit, if its carbon can also become graphite with no barrier, which may be too easy, the precursor alone first goes on depositing at 325 °C in rev-vdW-DF2. Only bare C atoms and chains become graphite, so any other fragments can jam the face, and delay that by over 100 K.", "rev-vdW-DF2": 323.0, "r²SCAN+rVV10": 323.0, "optB88-vdW": 323.0}, {"member": "Co(iPr-amd)2", "note": "None up to 923 K in RPBE. Perhaps lower in rev-vdW-DF2, r²SCAN+rVV10 and optB88-vdW. Any metal from the precursor by itself grows at this compound face's rates, though it would soon cover the face, so such growth may be false. As the precursor lands, a ligand already lets go of much of its hold on the metal, so its binding includes that, and its first barriers aren't those of the whole molecule. Whether a search finds such a form is partly chance, and can make similar precursors' binding differ by over 2 eV. The precursor's carbon has no sink in the model's main runs, so any that stays shuts the face, and limits the growth by assumption. A lack of deposition by the precursor alone, or a window's upper end, is therefore no sign that it's stable. In the other limit, if its carbon can also become graphite with no barrier, which may be too easy, the precursor alone first goes on depositing at 100 °C in rev-vdW-DF2. Only bare C atoms and chains become graphite, so any other fragments can jam the face, and delay that by over 100 K. Each functional takes free Co(iPr-amd)2 at its own lowest spin, with 1 unpaired electron in rev-vdW-DF2, but 3 in r²SCAN+rVV10 and 3 in RPBE. On the face they all began from rev-vdW-DF2's spin, so one that favours another may bind it too weakly, by up to several tenths of an eV.", "rev-vdW-DF2": 323.0, "r²SCAN+rVV10": 323.0, "optB88-vdW": 323.0}, {"member": "Co(iPr-dad)2", "note": "None up to 923 K in RPBE. Perhaps lower in rev-vdW-DF2, r²SCAN+rVV10 and optB88-vdW. At 525 °C in optB88-vdW the deposit rises in step with the precursor's dose, though the precursor alone deposits almost nothing. That run has only the shared steps, and may crowd the precursor's own O, N or Si differently, so either result may be false. The precursor's carbon has no sink in the model's main runs, so any that stays shuts the face, and limits the growth by assumption. A lack of deposition by the precursor alone, or a window's upper end, is therefore no sign that it's stable. In the other limit, if its carbon can also become graphite with no barrier, which may be too easy, the precursor alone first goes on depositing at 275 °C in rev-vdW-DF2. Only bare C atoms and chains become graphite, so any other fragments can jam the face, and delay that by over 100 K.", "rev-vdW-DF2": 323.0, "r²SCAN+rVV10": 323.0, "optB88-vdW": 323.0}, {"member": "Co(tmeda)Cl2", "note": "None up to 923 K in RPBE. Any metal from the precursor by itself grows at this compound face's rates, though it would soon cover the face, so such growth may be false. As the precursor lands, a ligand already lets go of much of its hold on the metal, so its binding includes that, and its first barriers aren't those of the whole molecule. Whether a search finds such a form is partly chance, and can make similar precursors' binding differ by over 2 eV. The precursor's carbon has no sink in the model's main runs, so any that stays shuts the face, and limits the growth by assumption. A lack of deposition by the precursor alone, or a window's upper end, is therefore no sign that it's stable. In the other limit, if its carbon can also become graphite with no barrier, which may be too easy, the precursor alone first goes on depositing at 525 °C in rev-vdW-DF2. Only bare C atoms and chains become graphite, so any other fragments can jam the face, and delay that by over 100 K.", "rev-vdW-DF2": 423.0, "optB88-vdW": 473.0}, {"member": "Co2(CO)8", "note": "None up to 923 K in rev-vdW-DF2, r²SCAN+rVV10, optB88-vdW and RPBE. Any metal from the precursor by itself grows at this compound face's rates, though it would soon cover the face, so such growth may be false. The precursor's carbon has no sink in the model's main runs, so any that stays shuts the face, and limits the growth by assumption. A lack of deposition by the precursor alone, or a window's upper end, is therefore no sign that it's stable. In the other limit, if its carbon can also become graphite with no barrier, which may be too easy, the precursor alone first goes on depositing at 125 °C in rev-vdW-DF2. Only bare C atoms and chains become graphite, so any other fragments can jam the face, and delay that by over 100 K."}, {"member": "CoCp(CO)2", "note": "Perhaps lower in rev-vdW-DF2, r²SCAN+rVV10, optB88-vdW and RPBE. Any metal from the precursor by itself grows at this compound face's rates, though it would soon cover the face, so such growth may be false. The precursor's carbon has no sink in the model's main runs, so any that stays shuts the face, and limits the growth by assumption. A lack of deposition by the precursor alone, or a window's upper end, is therefore no sign that it's stable. In the other limit, if its carbon can also become graphite with no barrier, which may be too easy, the precursor alone first goes on depositing at 425 °C in rev-vdW-DF2. Only bare C atoms and chains become graphite, so any other fragments can jam the face, and delay that by over 100 K.", "rev-vdW-DF2": 323.0, "r²SCAN+rVV10": 323.0, "optB88-vdW": 323.0, "RPBE": 323.0}, {"member": "CoCp2", "note": "Perhaps lower in rev-vdW-DF2, r²SCAN+rVV10 and optB88-vdW. Any metal from the precursor by itself grows at this compound face's rates, though it would soon cover the face, so such growth may be false. The precursor's carbon has no sink in the model's main runs, so any that stays shuts the face, and limits the growth by assumption. A lack of deposition by the precursor alone, or a window's upper end, is therefore no sign that it's stable. In the other limit, if its carbon can also become graphite with no barrier, which may be too easy, the precursor alone first goes on depositing at 400 °C in rev-vdW-DF2. Only bare C atoms and chains become graphite, so any other fragments can jam the face, and delay that by over 100 K.", "rev-vdW-DF2": 323.0, "r²SCAN+rVV10": 323.0, "optB88-vdW": 323.0, "RPBE": 848.0}]}, {"quantity": "the lowest temperature at which the precursor by itself goes on depositing if its carbon can also become graphite with no barrier, in K", "methods_and_checks": ["Our own mean-field simulations of thermal ALD on one face of the film, every 25 °C from 50 to 650 °C, with rate constants from plane-wave DFT: rev-vdW-DF2's structures and vibrations, and each functional's single points. Doses are 10 Pa of the precursor for 2 s and 100 Pa of each co-reactant for 10 s. optB88-vdW is close kin to rev-vdW-DF2, and RPBE has no dispersion, which can give a molecule a false barrier to landing. The model has only the film's own surface and buries free carbon only where a quantity says so, so it can miss the decomposition that ends a real window. It assumes that by-products never return, so that an uphill cycle can run, that a dose of Si or B limits itself, and that just one layer of a compound film can react in a cycle, and mixes freely. It also assumes that H and a co-reactant's own species don't crowd the precursor's, though in DFT's layers they do. Many windows rest on that, so a note gives rev-vdW-DF2's value with shared crowding where it differs. Each cycle has its own list of steps, whose choice can change a carbon-bearing precursor's growth hundreds of times, and decide whether there is any. A full layer can jam, since a step's products need their whole size in it, which can give a false lack of growth. Growth can be very sensitive to those sizes: making one residue 7% smaller cut one cycle's a hundredfold, and giving fragments that differ only in H their own sizes, in place of one, moved some onsets by over 200 K, in several functionals alike. Growth counts as the film's where it's near its composition, the precursor doesn't go on depositing with its residues, and no one foreign solid stays favoured, with over one atom a nm² of its foreign elements on the face, through all the doses (in unlimited growth, the precursor's) of the last cycle, or of most of the last ones where they swing. One usually is after some dose, so a real film may be impure. Growth doesn't count as self-limited where a longer dose of the precursor, or of a co-reactant with Al or Zn, was found to raise the deposit steeply, to several layers. All four functionals put every checked deposition from a halide, a carbonyl or RuO4 too far uphill, by about half of its enthalpy's mean size, so a lack of growth, or etching, may be false even where they agree. This model missed our pass mark against published processes (70% of each outcome right, and temperatures within 50 K, better than guessing their median and 75% in order). So did an earlier version, whose cases guided its changes. It ran at its own doses, on flat faces, and is fitted to no case, but wasn't built blind to any. Growth counted, self-limited or not, at any temperature that the paper tried, unless one foreign solid stayed favoured. The figures are rev-vdW-DF2's. Its new cases are too few for a pass. Of 6 processes that grew the metal, it grew it in 3, but all of those are just old cases with one more dose. In 6 that grew an oxide or a nitride, it grew no metal, but nothing else either. For 7 precursors, its temperatures of decomposition were a mean 219 K from the published ones (42% of the absolute temperature; +162 K with its sign), or 120 K (23%; +40 K) if their carbon can become graphite, against 85 K for guessing their median. Many of the published ones are only upper bounds, and one is disputed. On the old cases, which are no test of the changes, it grew the metal in 19 of the 24 that did (RPBE in 4, and rev-vdW-DF2 in 2 if every adsorbate crowds every other), and wrongly in 3 of the 11 that didn't. It was off by 78 K (16%; +58 K) in 18 lowest reported temperatures of growth, against 47 K for guessing, and by 267 K (50%; +255 K) in 8 of decomposition, or 126 K (24%; +37 K) with graphite, against 86 K. Temperatures outside 50 to 650 °C count as those ends, and without graphite 9 of the 15 precursors didn't decompose below 650 °C. Most of the processes that grew the metal burn the ligands of Ru, Rh or Ir, and none confirms the model's growth from a chloride, or of a silicide or an aluminide. The model also missed our pass mark on published processes for Co, Cu, Ni, Pt, W and four nitrides, with no silicide or aluminide among them. They were listed beforehand, but the model was then changed after runs on closely related cycles, and a few weren't calculated. In rev-vdW-DF2 it grew the metal in 13 of 15 that did (7 if every adsorbate crowds every other, and 4 in RPBE), though two of those were only a Cu precursor's own decomposition. The count stayed at 13 until more of nitrogen's steps were added, which made it 14, but that came after these results had been seen, so the gain is no test. It grew the metal in just 2 of 12 more that had been set aside as poorer tests. It grew a conducting nitride in 2 of 10 that did, and only from 450 °C. Of 28 that gave an oxide, another nitride or nothing, it wrongly grew the conductor in 11 (4 with that crowding), and nothing in 14. With O₂ or O₃ as the only co-reactant, all 12 processes of Co, Cu, Ni and W really gave oxides, but it gave the metal in 7. It was off by a mean 122 K (23% of the absolute temperature; +89 K with its sign) in 11 lowest reported temperatures of growth, most of all on the nitrides, against 79 K for guessing their median. In 11 temperatures of decomposition, many only bounds and none on Cu or Ni, it was off by 264 K (51%; +264 K), or 135 K (26%; +84 K) with graphite, against 66 K. Those figures count as 650 °C the 2 that didn't grow below that, and the 7 that didn't decompose (1 with graphite)."], "members": [{"member": "Co(CH2CHCH2)(CO)3", "note": "Any metal from the precursor by itself grows at this compound face's rates, though it would soon cover the face, so such growth may be false. At 250 °C in rev-vdW-DF2 the deposit rises in step with the precursor's dose, though the precursor alone deposits almost nothing. That run has only the shared steps, and may crowd the precursor's own O, N or Si differently, so either result may be false. The precursor's carbon has no sink in the model's main runs, so any that stays shuts the face, and limits the growth by assumption. A lack of deposition by the precursor alone, or a window's upper end, is therefore no sign that it's stable. In the other limit, if its carbon can also become graphite with no barrier, which may be too easy, the precursor alone first goes on depositing at 200 °C in rev-vdW-DF2. Only bare C atoms and chains become graphite, so any other fragments can jam the face, and delay that by over 100 K.", "rev-vdW-DF2": 473.0, "optB88-vdW": 473.0, "RPBE": 523.0}, {"member": "Co(CO)3(NO)", "note": "Any metal from the precursor by itself grows at this compound face's rates, though it would soon cover the face, so such growth may be false. The precursor's carbon has no sink in the model's main runs, so any that stays shuts the face, and limits the growth by assumption. A lack of deposition by the precursor alone, or a window's upper end, is therefore no sign that it's stable. In the other limit, if its carbon can also become graphite with no barrier, which may be too easy, the precursor alone first goes on depositing at 200 °C in rev-vdW-DF2. Only bare C atoms and chains become graphite, so any other fragments can jam the face, and delay that by over 100 K. Near or below the simulated amounts of O*, DFT's layers rebuild the face or react, so their saturation is unsure, and a real face may go on reacting.", "rev-vdW-DF2": 473.0, "r²SCAN+rVV10": 473.0, "RPBE": 598.0}, {"member": "Co(Me-amd)2", "note": "Perhaps lower in rev-vdW-DF2, optB88-vdW and RPBE. With shared crowding, 348 K. Any metal from the precursor by itself grows at this compound face's rates, though it would soon cover the face, so such growth may be false. As the precursor lands, a ligand already lets go of much of its hold on the metal, so its binding includes that, and its first barriers aren't those of the whole molecule. Whether a search finds such a form is partly chance, and can make similar precursors' binding differ by over 2 eV. The precursor's carbon has no sink in the model's main runs, so any that stays shuts the face, and limits the growth by assumption. A lack of deposition by the precursor alone, or a window's upper end, is therefore no sign that it's stable. In the other limit, if its carbon can also become graphite with no barrier, which may be too easy, the precursor alone first goes on depositing at 50 °C in rev-vdW-DF2. Only bare C atoms and chains become graphite, so any other fragments can jam the face, and delay that by over 100 K. Each functional takes free Co(Me-amd)2 at its own lowest spin, with 1 unpaired electron in rev-vdW-DF2, but 3 in r²SCAN+rVV10. On the face they all began from rev-vdW-DF2's spin, so one that favours another may bind it too weakly, by up to several tenths of an eV.", "rev-vdW-DF2": 323.0, "r²SCAN+rVV10": 423.0, "optB88-vdW": 323.0, "RPBE": 323.0}, {"member": "Co(acac)2", "note": "No temperature can be given in rev-vdW-DF2, r²SCAN+rVV10, optB88-vdW and RPBE. With shared crowding, 598 K. Any metal from the precursor by itself grows at this compound face's rates, though it would soon cover the face, so such growth may be false. The precursor's carbon has no sink in the model's main runs, so any that stays shuts the face, and limits the growth by assumption. A lack of deposition by the precursor alone, or a window's upper end, is therefore no sign that it's stable. In the other limit, if its carbon can also become graphite with no barrier, which may be too easy, the precursor alone still stops up to 650 °C in rev-vdW-DF2. Other residues, or fragments that don't reach bare C, can still shut the face, so that is no sign of stability either. Each functional takes free Co(acac)2 at its own lowest spin, with 1 unpaired electron in rev-vdW-DF2, but 3 in r²SCAN+rVV10. On the face they all began from rev-vdW-DF2's spin, so one that favours another may bind it too weakly, by up to several tenths of an eV."}, {"member": "Co(acac)3", "note": "No temperature can be given in RPBE. The precursor's carbon has no sink in the model's main runs, so any that stays shuts the face, and limits the growth by assumption. A lack of deposition by the precursor alone, or a window's upper end, is therefore no sign that it's stable. In the other limit, if its carbon can also become graphite with no barrier, which may be too easy, the precursor alone first goes on depositing at 325 °C in rev-vdW-DF2. Only bare C atoms and chains become graphite, so any other fragments can jam the face, and delay that by over 100 K.", "rev-vdW-DF2": 598.0, "r²SCAN+rVV10": 923.0, "optB88-vdW": 923.0}, {"member": "Co(iPr-amd)2", "note": "No temperature can be given in RPBE. Any metal from the precursor by itself grows at this compound face's rates, though it would soon cover the face, so such growth may be false. As the precursor lands, a ligand already lets go of much of its hold on the metal, so its binding includes that, and its first barriers aren't those of the whole molecule. Whether a search finds such a form is partly chance, and can make similar precursors' binding differ by over 2 eV. The precursor's carbon has no sink in the model's main runs, so any that stays shuts the face, and limits the growth by assumption. A lack of deposition by the precursor alone, or a window's upper end, is therefore no sign that it's stable. In the other limit, if its carbon can also become graphite with no barrier, which may be too easy, the precursor alone first goes on depositing at 100 °C in rev-vdW-DF2. Only bare C atoms and chains become graphite, so any other fragments can jam the face, and delay that by over 100 K. Each functional takes free Co(iPr-amd)2 at its own lowest spin, with 1 unpaired electron in rev-vdW-DF2, but 3 in r²SCAN+rVV10 and 3 in RPBE. On the face they all began from rev-vdW-DF2's spin, so one that favours another may bind it too weakly, by up to several tenths of an eV.", "rev-vdW-DF2": 373.0, "optB88-vdW": 598.0}, {"member": "Co(iPr-dad)2", "note": "No temperature can be given in RPBE. At 525 °C in optB88-vdW the deposit rises in step with the precursor's dose, though the precursor alone deposits almost nothing. That run has only the shared steps, and may crowd the precursor's own O, N or Si differently, so either result may be false. The precursor's carbon has no sink in the model's main runs, so any that stays shuts the face, and limits the growth by assumption. A lack of deposition by the precursor alone, or a window's upper end, is therefore no sign that it's stable. In the other limit, if its carbon can also become graphite with no barrier, which may be too easy, the precursor alone first goes on depositing at 275 °C in rev-vdW-DF2. Only bare C atoms and chains become graphite, so any other fragments can jam the face, and delay that by over 100 K.", "rev-vdW-DF2": 548.0, "r²SCAN+rVV10": 573.0, "optB88-vdW": 573.0}, {"member": "Co(tmeda)Cl2", "note": "Any metal from the precursor by itself grows at this compound face's rates, though it would soon cover the face, so such growth may be false. As the precursor lands, a ligand already lets go of much of its hold on the metal, so its binding includes that, and its first barriers aren't those of the whole molecule. Whether a search finds such a form is partly chance, and can make similar precursors' binding differ by over 2 eV. The precursor's carbon has no sink in the model's main runs, so any that stays shuts the face, and limits the growth by assumption. A lack of deposition by the precursor alone, or a window's upper end, is therefore no sign that it's stable. In the other limit, if its carbon can also become graphite with no barrier, which may be too easy, the precursor alone first goes on depositing at 525 °C in rev-vdW-DF2. Only bare C atoms and chains become graphite, so any other fragments can jam the face, and delay that by over 100 K.", "rev-vdW-DF2": 798.0, "r²SCAN+rVV10": 773.0, "optB88-vdW": 823.0, "RPBE": 873.0}, {"member": "Co2(CO)8", "note": "Perhaps lower in RPBE. Any metal from the precursor by itself grows at this compound face's rates, though it would soon cover the face, so such growth may be false. The precursor's carbon has no sink in the model's main runs, so any that stays shuts the face, and limits the growth by assumption. A lack of deposition by the precursor alone, or a window's upper end, is therefore no sign that it's stable. In the other limit, if its carbon can also become graphite with no barrier, which may be too easy, the precursor alone first goes on depositing at 125 °C in rev-vdW-DF2. Only bare C atoms and chains become graphite, so any other fragments can jam the face, and delay that by over 100 K.", "rev-vdW-DF2": 398.0, "r²SCAN+rVV10": 398.0, "optB88-vdW": 398.0, "RPBE": 323.0}, {"member": "CoCp(CO)2", "note": "Any metal from the precursor by itself grows at this compound face's rates, though it would soon cover the face, so such growth may be false. The precursor's carbon has no sink in the model's main runs, so any that stays shuts the face, and limits the growth by assumption. A lack of deposition by the precursor alone, or a window's upper end, is therefore no sign that it's stable. In the other limit, if its carbon can also become graphite with no barrier, which may be too easy, the precursor alone first goes on depositing at 425 °C in rev-vdW-DF2. Only bare C atoms and chains become graphite, so any other fragments can jam the face, and delay that by over 100 K.", "rev-vdW-DF2": 698.0, "r²SCAN+rVV10": 723.0, "optB88-vdW": 673.0, "RPBE": 598.0}, {"member": "CoCp2", "note": "With shared crowding, 648 K. Any metal from the precursor by itself grows at this compound face's rates, though it would soon cover the face, so such growth may be false. The precursor's carbon has no sink in the model's main runs, so any that stays shuts the face, and limits the growth by assumption. A lack of deposition by the precursor alone, or a window's upper end, is therefore no sign that it's stable. In the other limit, if its carbon can also become graphite with no barrier, which may be too easy, the precursor alone first goes on depositing at 400 °C in rev-vdW-DF2. Only bare C atoms and chains become graphite, so any other fragments can jam the face, and delay that by over 100 K.", "rev-vdW-DF2": 673.0, "r²SCAN+rVV10": 723.0, "optB88-vdW": 648.0, "RPBE": 923.0}]}, {"quantity": "the width of the film's window of self-limited growth up to 400 °C, in K (25 for each temperature in it)", "methods_and_checks": ["Our own mean-field simulations of thermal ALD on one face of the film, every 25 °C from 50 to 650 °C, with rate constants from plane-wave DFT: rev-vdW-DF2's structures and vibrations, and each functional's single points. Doses are 10 Pa of the precursor for 2 s and 100 Pa of each co-reactant for 10 s. optB88-vdW is close kin to rev-vdW-DF2, and RPBE has no dispersion, which can give a molecule a false barrier to landing. The model has only the film's own surface and buries free carbon only where a quantity says so, so it can miss the decomposition that ends a real window. It assumes that by-products never return, so that an uphill cycle can run, that a dose of Si or B limits itself, and that just one layer of a compound film can react in a cycle, and mixes freely. It also assumes that H and a co-reactant's own species don't crowd the precursor's, though in DFT's layers they do. Many windows rest on that, so a note gives rev-vdW-DF2's value with shared crowding where it differs. Each cycle has its own list of steps, whose choice can change a carbon-bearing precursor's growth hundreds of times, and decide whether there is any. A full layer can jam, since a step's products need their whole size in it, which can give a false lack of growth. Growth can be very sensitive to those sizes: making one residue 7% smaller cut one cycle's a hundredfold, and giving fragments that differ only in H their own sizes, in place of one, moved some onsets by over 200 K, in several functionals alike. Growth counts as the film's where it's near its composition, the precursor doesn't go on depositing with its residues, and no one foreign solid stays favoured, with over one atom a nm² of its foreign elements on the face, through all the doses (in unlimited growth, the precursor's) of the last cycle, or of most of the last ones where they swing. One usually is after some dose, so a real film may be impure. Growth doesn't count as self-limited where a longer dose of the precursor, or of a co-reactant with Al or Zn, was found to raise the deposit steeply, to several layers. All four functionals put every checked deposition from a halide, a carbonyl or RuO4 too far uphill, by about half of its enthalpy's mean size, so a lack of growth, or etching, may be false even where they agree. This model missed our pass mark against published processes (70% of each outcome right, and temperatures within 50 K, better than guessing their median and 75% in order). So did an earlier version, whose cases guided its changes. It ran at its own doses, on flat faces, and is fitted to no case, but wasn't built blind to any. Growth counted, self-limited or not, at any temperature that the paper tried, unless one foreign solid stayed favoured. The figures are rev-vdW-DF2's. Its new cases are too few for a pass. Of 6 processes that grew the metal, it grew it in 3, but all of those are just old cases with one more dose. In 6 that grew an oxide or a nitride, it grew no metal, but nothing else either. For 7 precursors, its temperatures of decomposition were a mean 219 K from the published ones (42% of the absolute temperature; +162 K with its sign), or 120 K (23%; +40 K) if their carbon can become graphite, against 85 K for guessing their median. Many of the published ones are only upper bounds, and one is disputed. On the old cases, which are no test of the changes, it grew the metal in 19 of the 24 that did (RPBE in 4, and rev-vdW-DF2 in 2 if every adsorbate crowds every other), and wrongly in 3 of the 11 that didn't. It was off by 78 K (16%; +58 K) in 18 lowest reported temperatures of growth, against 47 K for guessing, and by 267 K (50%; +255 K) in 8 of decomposition, or 126 K (24%; +37 K) with graphite, against 86 K. Temperatures outside 50 to 650 °C count as those ends, and without graphite 9 of the 15 precursors didn't decompose below 650 °C. Most of the processes that grew the metal burn the ligands of Ru, Rh or Ir, and none confirms the model's growth from a chloride, or of a silicide or an aluminide. The model also missed our pass mark on published processes for Co, Cu, Ni, Pt, W and four nitrides, with no silicide or aluminide among them. They were listed beforehand, but the model was then changed after runs on closely related cycles, and a few weren't calculated. In rev-vdW-DF2 it grew the metal in 13 of 15 that did (7 if every adsorbate crowds every other, and 4 in RPBE), though two of those were only a Cu precursor's own decomposition. The count stayed at 13 until more of nitrogen's steps were added, which made it 14, but that came after these results had been seen, so the gain is no test. It grew the metal in just 2 of 12 more that had been set aside as poorer tests. It grew a conducting nitride in 2 of 10 that did, and only from 450 °C. Of 28 that gave an oxide, another nitride or nothing, it wrongly grew the conductor in 11 (4 with that crowding), and nothing in 14. With O₂ or O₃ as the only co-reactant, all 12 processes of Co, Cu, Ni and W really gave oxides, but it gave the metal in 7. It was off by a mean 122 K (23% of the absolute temperature; +89 K with its sign) in 11 lowest reported temperatures of growth, most of all on the nitrides, against 79 K for guessing their median. In 11 temperatures of decomposition, many only bounds and none on Cu or Ni, it was off by 264 K (51%; +264 K), or 135 K (26%; +84 K) with graphite, against 66 K. Those figures count as 650 °C the 2 that didn't grow below that, and the 7 that didn't decompose (1 with graphite)."], "members": [{"member": "Co(CH2CHCH2)(CO)3", "note": "Any metal from the precursor by itself grows at this compound face's rates, though it would soon cover the face, so such growth may be false. At 250 °C in rev-vdW-DF2 the deposit rises in step with the precursor's dose, though the precursor alone deposits almost nothing. That run has only the shared steps, and may crowd the precursor's own O, N or Si differently, so either result may be false. The precursor's carbon has no sink in the model's main runs, so any that stays shuts the face, and limits the growth by assumption. A lack of deposition by the precursor alone, or a window's upper end, is therefore no sign that it's stable. In the other limit, if its carbon can also become graphite with no barrier, which may be too easy, the precursor alone first goes on depositing at 200 °C in rev-vdW-DF2. Only bare C atoms and chains become graphite, so any other fragments can jam the face, and delay that by over 100 K. Growth counts as self-limited at 375 to 575 °C in RPBE, though it's unlimited at a lower temperature. Only thresholds tell the two apart, so it may still rise in step with the dose. ", "rev-vdW-DF2": 0.0, "r²SCAN+rVV10": 0.0, "optB88-vdW": 0.0, "RPBE": 0.0}, {"member": "Co(CO)3(NO)", "note": "Any metal from the precursor by itself grows at this compound face's rates, though it would soon cover the face, so such growth may be false. The precursor's carbon has no sink in the model's main runs, so any that stays shuts the face, and limits the growth by assumption. A lack of deposition by the precursor alone, or a window's upper end, is therefore no sign that it's stable. In the other limit, if its carbon can also become graphite with no barrier, which may be too easy, the precursor alone first goes on depositing at 200 °C in rev-vdW-DF2. Only bare C atoms and chains become graphite, so any other fragments can jam the face, and delay that by over 100 K. Growth counts as self-limited at 250 to 475 °C in RPBE, though it's unlimited at a lower temperature. Only thresholds tell the two apart, so it may still rise in step with the dose. In rev-vdW-DF2 at 375 to 400 °C a dose converts or removes nearly all of the main solid in the one layer within reach, so with a deeper reach it might go on. Near or below the simulated amounts of O*, DFT's layers rebuild the face or react, so their saturation is unsure, and a real face may go on reacting.", "rev-vdW-DF2": 0.0, "r²SCAN+rVV10": 0.0, "optB88-vdW": 0.0, "RPBE": 0.0}, {"member": "Co(Me-amd)2", "note": "Any metal from the precursor by itself grows at this compound face's rates, though it would soon cover the face, so such growth may be false. As the precursor lands, a ligand already lets go of much of its hold on the metal, so its binding includes that, and its first barriers aren't those of the whole molecule. Whether a search finds such a form is partly chance, and can make similar precursors' binding differ by over 2 eV. The precursor's carbon has no sink in the model's main runs, so any that stays shuts the face, and limits the growth by assumption. A lack of deposition by the precursor alone, or a window's upper end, is therefore no sign that it's stable. In the other limit, if its carbon can also become graphite with no barrier, which may be too easy, the precursor alone first goes on depositing at 50 °C in rev-vdW-DF2. Only bare C atoms and chains become graphite, so any other fragments can jam the face, and delay that by over 100 K. Each functional takes free Co(Me-amd)2 at its own lowest spin, with 1 unpaired electron in rev-vdW-DF2, but 3 in r²SCAN+rVV10. On the face they all began from rev-vdW-DF2's spin, so one that favours another may bind it too weakly, by up to several tenths of an eV. In rev-vdW-DF2 at 150 to 200 °C a dose converts or removes nearly all of the main solid in the one layer within reach, so with a deeper reach it might go on.", "rev-vdW-DF2": 0.0, "r²SCAN+rVV10": 0.0, "optB88-vdW": 0.0, "RPBE": 0.0}, {"member": "Co(acac)2", "note": "Any metal from the precursor by itself grows at this compound face's rates, though it would soon cover the face, so such growth may be false. The precursor's carbon has no sink in the model's main runs, so any that stays shuts the face, and limits the growth by assumption. A lack of deposition by the precursor alone, or a window's upper end, is therefore no sign that it's stable. In the other limit, if its carbon can also become graphite with no barrier, which may be too easy, the precursor alone still stops up to 650 °C in rev-vdW-DF2. Other residues, or fragments that don't reach bare C, can still shut the face, so that is no sign of stability either. Each functional takes free Co(acac)2 at its own lowest spin, with 1 unpaired electron in rev-vdW-DF2, but 3 in r²SCAN+rVV10. On the face they all began from rev-vdW-DF2's spin, so one that favours another may bind it too weakly, by up to several tenths of an eV.", "rev-vdW-DF2": 0.0, "r²SCAN+rVV10": 0.0, "optB88-vdW": 0.0, "RPBE": 0.0}, {"member": "Co(acac)3", "note": "The precursor's carbon has no sink in the model's main runs, so any that stays shuts the face, and limits the growth by assumption. A lack of deposition by the precursor alone, or a window's upper end, is therefore no sign that it's stable. In the other limit, if its carbon can also become graphite with no barrier, which may be too easy, the precursor alone first goes on depositing at 325 °C in rev-vdW-DF2. Only bare C atoms and chains become graphite, so any other fragments can jam the face, and delay that by over 100 K.", "rev-vdW-DF2": 0.0, "r²SCAN+rVV10": 0.0, "optB88-vdW": 0.0, "RPBE": 0.0}, {"member": "Co(iPr-amd)2", "note": "Any metal from the precursor by itself grows at this compound face's rates, though it would soon cover the face, so such growth may be false. As the precursor lands, a ligand already lets go of much of its hold on the metal, so its binding includes that, and its first barriers aren't those of the whole molecule. Whether a search finds such a form is partly chance, and can make similar precursors' binding differ by over 2 eV. The precursor's carbon has no sink in the model's main runs, so any that stays shuts the face, and limits the growth by assumption. A lack of deposition by the precursor alone, or a window's upper end, is therefore no sign that it's stable. In the other limit, if its carbon can also become graphite with no barrier, which may be too easy, the precursor alone first goes on depositing at 100 °C in rev-vdW-DF2. Only bare C atoms and chains become graphite, so any other fragments can jam the face, and delay that by over 100 K. Each functional takes free Co(iPr-amd)2 at its own lowest spin, with 1 unpaired electron in rev-vdW-DF2, but 3 in r²SCAN+rVV10 and 3 in RPBE. On the face they all began from rev-vdW-DF2's spin, so one that favours another may bind it too weakly, by up to several tenths of an eV.", "rev-vdW-DF2": 0.0, "r²SCAN+rVV10": 0.0, "optB88-vdW": 0.0, "RPBE": 0.0}, {"member": "Co(iPr-dad)2", "note": "At 525 °C in optB88-vdW the deposit rises in step with the precursor's dose, though the precursor alone deposits almost nothing. That run has only the shared steps, and may crowd the precursor's own O, N or Si differently, so either result may be false. The precursor's carbon has no sink in the model's main runs, so any that stays shuts the face, and limits the growth by assumption. A lack of deposition by the precursor alone, or a window's upper end, is therefore no sign that it's stable. In the other limit, if its carbon can also become graphite with no barrier, which may be too easy, the precursor alone first goes on depositing at 275 °C in rev-vdW-DF2. Only bare C atoms and chains become graphite, so any other fragments can jam the face, and delay that by over 100 K. Growth counts as self-limited at 575 to 600 °C in optB88-vdW, but may not be saturated, since at up to 100 K less the deposit rises steeply with a longer dose.", "rev-vdW-DF2": 0.0, "r²SCAN+rVV10": 0.0, "optB88-vdW": 0.0, "RPBE": 0.0}, {"member": "Co(tmeda)Cl2", "note": "Any metal from the precursor by itself grows at this compound face's rates, though it would soon cover the face, so such growth may be false. As the precursor lands, a ligand already lets go of much of its hold on the metal, so its binding includes that, and its first barriers aren't those of the whole molecule. Whether a search finds such a form is partly chance, and can make similar precursors' binding differ by over 2 eV. The precursor's carbon has no sink in the model's main runs, so any that stays shuts the face, and limits the growth by assumption. A lack of deposition by the precursor alone, or a window's upper end, is therefore no sign that it's stable. In the other limit, if its carbon can also become graphite with no barrier, which may be too easy, the precursor alone first goes on depositing at 525 °C in rev-vdW-DF2. Only bare C atoms and chains become graphite, so any other fragments can jam the face, and delay that by over 100 K. In rev-vdW-DF2 at 250 to 400 °C a dose converts or removes nearly all of the main solid in the one layer within reach, so with a deeper reach it might go on.", "rev-vdW-DF2": 0.0, "r²SCAN+rVV10": 0.0, "optB88-vdW": 0.0, "RPBE": 0.0}, {"member": "Co2(CO)8", "note": "Any metal from the precursor by itself grows at this compound face's rates, though it would soon cover the face, so such growth may be false. The precursor's carbon has no sink in the model's main runs, so any that stays shuts the face, and limits the growth by assumption. A lack of deposition by the precursor alone, or a window's upper end, is therefore no sign that it's stable. In the other limit, if its carbon can also become graphite with no barrier, which may be too easy, the precursor alone first goes on depositing at 125 °C in rev-vdW-DF2. Only bare C atoms and chains become graphite, so any other fragments can jam the face, and delay that by over 100 K.", "rev-vdW-DF2": 0.0, "r²SCAN+rVV10": 0.0, "optB88-vdW": 0.0, "RPBE": 0.0}, {"member": "CoCl2", "note": "For this halide the functionals may err downhill. rev-vdW-DF2's enthalpy of 1/2 [CoCl2]2(g) → Co(s) + Cl2(g) at 25 °C is 0.99 eV, 40% under ωB97M-V's 1.66 (which uses the metal's measured sublimation), and optB88-vdW's is near it. So their growth, above all by the precursor alone, may be false or begin too cold. Any metal from the precursor by itself grows at this compound face's rates, though it would soon cover the face, so such growth may be false. In rev-vdW-DF2 CoCl2's dose is over 10,000 times its vapour pressure at 50 to 225 °C, so it would probably just condense there. The model doesn't let it, so any growth there may be false. At 125 °C in optB88-vdW the cycles don't settle, but swing, and their mean is given. Such swings need the model's uniform layer, and may not be real. In rev-vdW-DF2 at 225 to 400 °C a dose converts or removes nearly all of the main solid in the one layer within reach, so with a deeper reach it might go on.", "rev-vdW-DF2": 0.0, "r²SCAN+rVV10": 0.0, "optB88-vdW": 0.0, "RPBE": 0.0}, {"member": "CoCp(CO)2", "note": "Any metal from the precursor by itself grows at this compound face's rates, though it would soon cover the face, so such growth may be false. The precursor's carbon has no sink in the model's main runs, so any that stays shuts the face, and limits the growth by assumption. A lack of deposition by the precursor alone, or a window's upper end, is therefore no sign that it's stable. In the other limit, if its carbon can also become graphite with no barrier, which may be too easy, the precursor alone first goes on depositing at 425 °C in rev-vdW-DF2. Only bare C atoms and chains become graphite, so any other fragments can jam the face, and delay that by over 100 K.", "rev-vdW-DF2": 0.0, "r²SCAN+rVV10": 0.0, "optB88-vdW": 0.0, "RPBE": 0.0}, {"member": "CoCp2", "note": "Any metal from the precursor by itself grows at this compound face's rates, though it would soon cover the face, so such growth may be false. The precursor's carbon has no sink in the model's main runs, so any that stays shuts the face, and limits the growth by assumption. A lack of deposition by the precursor alone, or a window's upper end, is therefore no sign that it's stable. In the other limit, if its carbon can also become graphite with no barrier, which may be too easy, the precursor alone first goes on depositing at 400 °C in rev-vdW-DF2. Only bare C atoms and chains become graphite, so any other fragments can jam the face, and delay that by over 100 K.", "rev-vdW-DF2": 0.0, "r²SCAN+rVV10": 0.0, "optB88-vdW": 0.0, "RPBE": 0.0}, {"member": "CoH(PF3)4", "note": "Any metal from the precursor by itself grows at this compound face's rates, though it would soon cover the face, so such growth may be false.", "rev-vdW-DF2": 0.0, "r²SCAN+rVV10": 0.0, "optB88-vdW": 0.0, "RPBE": 0.0}], "agreement": {"margin": 25.0, "all methods but RPBE": {"on_each_member's_sign": {"agree": 0, "disagree": 0, "too_close_to_tell": 13}, "on_each_pair's_order": {"agree": 0, "disagree": 0, "too_close_to_tell": 78}}, "all methods": {"on_each_member's_sign": {"agree": 0, "disagree": 0, "too_close_to_tell": 13}, "on_each_pair's_order": {"agree": 0, "disagree": 0, "too_close_to_tell": 78}}, "r²SCAN+rVV10 against rev-vdW-DF2": {"on_each_member's_sign": {"agree": 0, "disagree": 0, "too_close_to_tell": 13}, "on_each_pair's_order": {"agree": 0, "disagree": 0, "too_close_to_tell": 78}, "mean_difference": 0.0, "mean_absolute_difference_as_percent_of_the_mean_size": null, "mean_absolute_difference_in_changes_between_members_as_percent_of_their_mean_size": null}, "optB88-vdW against rev-vdW-DF2": {"on_each_member's_sign": {"agree": 0, "disagree": 0, "too_close_to_tell": 13}, "on_each_pair's_order": {"agree": 0, "disagree": 0, "too_close_to_tell": 78}, "mean_difference": 0.0, "mean_absolute_difference_as_percent_of_the_mean_size": null, "mean_absolute_difference_in_changes_between_members_as_percent_of_their_mean_size": null}, "RPBE against rev-vdW-DF2": {"on_each_member's_sign": {"agree": 0, "disagree": 0, "too_close_to_tell": 13}, "on_each_pair's_order": {"agree": 0, "disagree": 0, "too_close_to_tell": 78}, "mean_difference": 0.0, "mean_absolute_difference_as_percent_of_the_mean_size": null, "mean_absolute_difference_in_changes_between_members_as_percent_of_their_mean_size": null}}}]}